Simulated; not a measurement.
{"formula": "SrHoSi4N7", "space_group": "P6_3mc", "property": "band gap", "method": {"name": "HSE06, without phonons or spin–orbit coupling", "program": "our DFT code", "known_error": "In our tests on crystals other than halides to which it gave 4 to 6 eV, HSE06 missed 14 measured band gaps by 0.4 eV on average, nearly always too narrow, and 28 edges of absorption by as much, either way."}, "notes": ["Real 4f levels can lie within the gap, and absorb light below it.", "The remaining notes are on the crystal's structure and ground state.", "Ho is calculated as trivalent, with its 4f electrons held in the core, so their moment and levels are left out. Its PAW file is pslibrary's, regenerated with an added f projector that was set by agreement with VASP."], "values": {"band_gap_eV": 4.2, "gap_type": "indirect", "valence_top_at": "M", "conduction_bottom_at": "Γ", "least_direct_gap_eV": 4.36, "least_direct_gap_at": "Γ"}, "structure": {"cell": {"a": 6.006, "c": 9.792}, "sites": [["Sr", "2b", "1/3", "2/3", 0], ["Ho", "2b", "1/3", "2/3", 0.37], ["Si", "2a", 0, 0, 0.4465], ["Si", "6c", 0.1738, 0.8262, 0.6796], ["N", "2a", 0, 0, 0.2557], ["N", "6c", 0.1531, 0.8469, 0.5065], ["N", "6c", 0.4885, 0.5115, 0.7319]], "relaxed_in": "r²SCAN", "starting_structure": "a guess, made by putting other elements into another crystal's structure, and relaxing or resizing it with learned potentials"}, "ground_state": {"method": "r²SCAN", "program": "our DFT code", "energy_above_hull_meV_per_atom": 0, "band_gap_eV": 3.48, "magnetic_order_without_4f_moments": "none"}, "run_times": {"this_property": ["Our DFT code, HSE06 single point with band energies (26 atoms, 18 k-points, bands at 2 k-points): 46 s on 16 vCPUs (Intel Xeon)."]}}